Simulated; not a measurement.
{"material": "amorphous Si₉₃Mg₇ oxynitride with 18% N", "family": "silicate, aluminate and oxynitride glasses", "design": {"Al": 0, "Mg": 7, "Sr": 0, "La": 0, "Y": 0, "Sc": 0, "Ta": 0, "Ti": 0, "nitrogen": 18}, "nominal_atomic_percent": {"Si": 33.57, "Mg": 2.53, "O": 52.4, "N": 11.5}, "method": "One small cell of this glass, which a learned potential quenched from the melt. r²SCAN in the DFT code relaxed the atoms without spin, in a cell whose volume the potential had set, and HSE06 was run on the result. A gap lies between a cell's highest filled and lowest empty levels at Γ, so tail and defect states count. The formation energy is from the elements' crystals and O₂ and N₂ molecules, with no correction. The quench is many orders of magnitude faster than any real melt's, and the glass has no hydrogen or pores, so a deposited film may be denser or lighter. This composition may crystallise, unmix or lose nitrogen when it is really melted.", "check_against_measurements": "None of these values has been checked against measurements.", "atoms_in_the_cell": {"Mg": 2, "N": 8, "O": 42, "Si": 26}, "shows_crystalline_order": false, "formation_energy_ev_per_atom": -2.543, "r2scan_gap_ev": 3.496, "hse06_gap_ev": 4.412, "relaxation": {"converged": true, "steps": 7, "energy_change_ev": -0.123, "largest_force_left_ev_per_angstrom": 0.035}, "structure_from_the_learned_potential": {"cubic_cell_side_angstrom": 10.212, "positions_angstrom": {"Mg": [[3.233, 1.76, 6.822], [5.398, 6.391, 8.918]], "N": [[0.864, 2.052, 5.111], [0.846, 5.097, 4.94], [5.166, 0.262, 0.5], [9.897, 9.895, 6.223], [5.882, 0.886, 8.002], [6.302, 4.984, 10.006], [4.64, 5.64, 7.288], [9.169, 7.309, 5.429]], "O": [[4.263, 5.251, 4.932], [1.858, 3.281, 9.631], [4.399, 4.753, 1.551], [2.544, 3.645, 6.467], [2.51, 0.085, 6.143], [0.686, 4.919, 1.188], [3.027, 6.731, 2.518], [8.665, 6.247, 9.9], [1.916, 8.881, 1.533], [2.766, 8.902, 3.991], [2.789, 5.803, 10.146], [8.496, 5.554, 7.46], [7.04, 8.605, 0.968], [6.547, 1.05, 5.509], [3.292, 1.12, 8.777], [0.645, 0.593, 2.75], [7.485, 9.066, 4.26], [1.198, 0.838, 0.169], [4.834, 2.873, 6.47], [4.163, 8.02, 5.956], [8.613, 1.292, 3.929], [1.177, 1.516, 7.736], [8.369, 4.16, 1.345], [5.705, 8.523, 8.899], [10.176, 3.09, 2.839], [7.181, 8.752, 6.782], [9.649, 9.273, 0.908], [6.141, 0.613, 3.066], [0.667, 5.48, 8.772], [5.981, 2.738, 1.628], [1.549, 7.881, 6.222], [9.152, 5.601, 3.21], [9.864, 7.788, 8.005], [6.389, 6.838, 5.272], [8.036, 9.747, 9.031], [4.673, 7.424, 0.64], [7.393, 3.12, 6.859], [8.565, 3.633, 9.128], [10.02, 3.516, 6.918], [4.761, 2.838, 9.692], [0.667, 7.44, 3.421], [7.773, 0.906, 1.024]], "Si": [[7.278, 0.44, 4.211], [1.796, 1.728, 9.211], [10.167, 8.29, 6.461], [8.185, 9.66, 0.428], [5.392, 3.858, 0.606], [9.684, 4.467, 2.198], [6.259, 1.169, 1.582], [10.106, 6.299, 4.351], [6.246, 2.018, 6.731], [7.931, 4.779, 10.148], [0.961, 3.723, 5.767], [2.063, 7.963, 2.876], [0.794, 10.028, 1.352], [8.616, 3.923, 7.536], [6.748, 9.556, 8.074], [4.828, 1.265, 9.344], [7.585, 7.932, 5.416], [4.891, 6.535, 5.836], [4.038, 4.392, 6.331], [0.86, 0.766, 6.28], [3.73, 6.167, 1.213], [1.483, 4.831, 10.0], [9.516, 6.325, 8.519], [5.55, 8.776, 0.339], [10.164, 1.732, 3.686], [2.754, 8.741, 5.592]]}}, "structure_relaxed_by_dft": {"cubic_cell_side_angstrom": 10.212, "positions_angstrom": {"Mg": [[3.243, 1.734, 6.793], [5.46, 6.347, 8.894]], "N": [[0.86, 2.057, 5.121], [0.865, 5.141, 4.986], [5.191, 0.26, 0.499], [9.868, 9.899, 6.224], [5.878, 0.895, 8.001], [6.33, 4.964, 10.021], [4.691, 5.636, 7.255], [9.148, 7.307, 5.428]], "O": [[4.213, 5.264, 4.913], [1.855, 3.293, 9.616], [4.389, 4.744, 1.554], [2.562, 3.636, 6.48], [2.498, 0.068, 6.129], [0.668, 4.922, 1.174], [3.002, 6.728, 2.504], [8.68, 6.241, 9.897], [1.893, 8.883, 1.529], [2.757, 8.881, 3.977], [2.781, 5.8, 10.142], [8.525, 5.538, 7.452], [7.034, 8.606, 0.978], [6.576, 1.06, 5.529], [3.299, 1.132, 8.778], [0.626, 0.585, 2.76], [7.475, 9.078, 4.268], [1.208, 0.855, 0.179], [4.849, 2.87, 6.437], [4.137, 8.0, 5.939], [8.612, 1.308, 3.914], [1.181, 1.5, 7.739], [8.359, 4.139, 1.368], [5.708, 8.507, 8.901], [10.2, 3.1, 2.849], [7.148, 8.72, 6.789], [9.643, 9.285, 0.888], [6.133, 0.615, 3.086], [0.676, 5.49, 8.745], [5.991, 2.744, 1.658], [1.512, 7.875, 6.182], [9.157, 5.6, 3.212], [9.847, 7.799, 8.002], [6.372, 6.836, 5.22], [8.007, 9.757, 9.043], [4.683, 7.406, 0.637], [7.413, 3.13, 6.897], [8.62, 3.639, 9.152], [10.056, 3.506, 6.944], [4.781, 2.84, 9.714], [0.649, 7.443, 3.424], [7.779, 0.909, 1.052]], "Si": [[7.289, 0.454, 4.218], [1.792, 1.738, 9.209], [10.143, 8.294, 6.454], [8.173, 9.67, 0.438], [5.412, 3.865, 0.637], [9.683, 4.467, 2.202], [6.27, 1.172, 1.605], [10.1, 6.298, 4.356], [6.26, 2.044, 6.736], [7.959, 4.772, 10.168], [0.966, 3.743, 5.767], [2.032, 7.963, 2.869], [0.781, 10.04, 1.356], [8.66, 3.918, 7.56], [6.737, 9.557, 8.067], [4.831, 1.273, 9.353], [7.569, 7.923, 5.395], [4.882, 6.53, 5.8], [4.036, 4.401, 6.316], [0.836, 0.766, 6.283], [3.711, 6.163, 1.211], [1.462, 4.842, 9.987], [9.518, 6.328, 8.508], [5.553, 8.759, 0.337], [10.166, 1.743, 3.687], [2.733, 8.726, 5.58]]}}, "run_times": ["a learned potential's quench at 7 K/ps in LAMMPS, 4 melts to a run, 4 runs (399 atoms): 4,934 to 5,841 s each on 4 vCPUs (AMD EPYC).", "a learned potential's quench of 6 small cells in LAMMPS (83 atoms): 356 s on 4 vCPUs (AMD EPYC).", "r²SCAN relaxation, 6 runs (78 to 83 atoms): 16 to 60 s each on 16 vCPUs (AMD EPYC).", "r²SCAN single point, 6 runs (78 to 83 atoms): 7 to 10 s each on 16 vCPUs (AMD EPYC).", "HSE06 single point, 6 runs (78 to 83 atoms): 14 to 23 s each on 16 vCPUs (AMD EPYC)."]}